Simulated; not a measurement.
{"series": "Wet etching by HF₂⁻, with 3 further water molecules: Si–H, with OH or GeH₃ on the centre", "what_changes": "the number of GeH₃ groups on the centre", "about": "These values are gathered from the members' own records, and the series may have further members that aren't given here. A pair of members is compared in the methods that have both. The methods disagree on it if two put it in opposite orders, each by more than any stated margin, and it's otherwise too close to tell if one is within that margin. Signs are counted likewise. A percentage is null where the mean size is within the margin. Agreement between methods doesn't show that they're right.", "quantities": [{"quantity": "the free-energy barrier at 25 °C, in kJ/mol, as the largest rise from the separate reactants, their complex or an intermediate", "methods_and_checks": ["Each cluster is a free molecule, whose name gives the bond that breaks after a dash, or as atoms 1 and 2 of its SMILES, and one step's rate isn't a film's etch rate. The functionals' values are def2-TZVPD single points by PySCF 2.15.1, in SMD water unless another continuum is named, on B3LYP-D4's structures, which a learned potential proposed, and with B3LYP-D4's vibrations. Any CCSD(T) is Psi4 1.11's DLPNO, with MP2's correction to the basis limit and ωB97M-V's solvation. The separate reactants are the cluster alone, and the etchant with its waters, each at 1 mol/L but for water, which is pure. Every method's barrier is along the path whose top is the lowest found by ωB97M-V, though it may start from a minimum beside that path, and every method's highest free energy is on that same path, which needn't be the lowest by the other methods. These calculations missed their check against measurements. ωB97M-V's barriers are 13 kJ/mol (17%) off on average for molecules in water, and order 49 of 53 clearly different pairs rightly, but its differences are about as far off as the measured ones are large. Against films' etch rates it's 27 kJ/mol (30%) off for Si, Ge and their compounds, and 44 (54%) too low for metals' oxides. It orders only 24 of 35 clear pairs of films rightly, and wrongly makes nitride faster than silica in dilute HF, and Ge slower than Si in H₂O₂."], "members": [{"member": "Si(OH)₃–H", "note": "Associative.", "ωB97M-V": 65.9, "PBE0-D3(BJ)": 60.8, "r²SCAN-D4": 43.4, "LC-ωPBE-D3(BJ)": 73.7, "CCSD(T)": 73.6, "ωB97M-V in C-PCM": 61.8}, {"member": "Si(GeH₃)(OH)₂–H", "note": "Associative.", "ωB97M-V": 64.0, "PBE0-D3(BJ)": 60.5, "r²SCAN-D4": 50.0, "LC-ωPBE-D3(BJ)": 72.2, "ωB97M-V in C-PCM": 58.2}, {"member": "Si(GeH₃)₂(OH)–H", "note": "Associative.", "ωB97M-V": 82.4, "PBE0-D3(BJ)": 70.9, "r²SCAN-D4": 53.6, "LC-ωPBE-D3(BJ)": 88.6, "ωB97M-V in C-PCM": 78.1}, {"member": "Si(GeH₃)₃–H", "note": "Associative.", "ωB97M-V": 99.6, "PBE0-D3(BJ)": 100.2, "r²SCAN-D4": 86.5, "LC-ωPBE-D3(BJ)": 106.9, "ωB97M-V in C-PCM": 97.7}], "agreement": {"margin": 4.0, "all methods": {"on_each_member's_sign": {"agree": 4, "disagree": 0}, "on_each_pair's_order": {"agree": 4, "disagree": 0, "too_close_to_tell": 2}}, "PBE0-D3(BJ) against ωB97M-V": {"on_each_member's_sign": {"agree": 4, "disagree": 0}, "on_each_pair's_order": {"agree": 5, "disagree": 0, "too_close_to_tell": 1}, "mean_difference": -4.88, "mean_absolute_difference_as_percent_of_the_mean_size": 6.6, "mean_absolute_difference_in_changes_between_members_as_percent_of_their_mean_size": 30.7}, "r²SCAN-D4 against ωB97M-V": {"on_each_member's_sign": {"agree": 4, "disagree": 0}, "on_each_pair's_order": {"agree": 4, "disagree": 0, "too_close_to_tell": 2}, "mean_difference": -19.6, "mean_absolute_difference_as_percent_of_the_mean_size": 25.1, "mean_absolute_difference_in_changes_between_members_as_percent_of_their_mean_size": 45.1}, "LC-ωPBE-D3(BJ) against ωB97M-V": {"on_each_member's_sign": {"agree": 4, "disagree": 0}, "on_each_pair's_order": {"agree": 5, "disagree": 0, "too_close_to_tell": 1}, "mean_difference": 7.38, "mean_absolute_difference_as_percent_of_the_mean_size": 9.5, "mean_absolute_difference_in_changes_between_members_as_percent_of_their_mean_size": 5.3}, "ωB97M-V in C-PCM against ωB97M-V": {"on_each_member's_sign": {"agree": 4, "disagree": 0}, "on_each_pair's_order": {"agree": 5, "disagree": 0, "too_close_to_tell": 1}, "mean_difference": -4.03, "mean_absolute_difference_as_percent_of_the_mean_size": 5.2, "mean_absolute_difference_in_changes_between_members_as_percent_of_their_mean_size": 9.7}}}, {"quantity": "the path's highest free energy above the separate reactants at 25 °C, in kJ/mol", "methods_and_checks": ["Each cluster is a free molecule, whose name gives the bond that breaks after a dash, or as atoms 1 and 2 of its SMILES, and one step's rate isn't a film's etch rate. The functionals' values are def2-TZVPD single points by PySCF 2.15.1, in SMD water unless another continuum is named, on B3LYP-D4's structures, which a learned potential proposed, and with B3LYP-D4's vibrations. Any CCSD(T) is Psi4 1.11's DLPNO, with MP2's correction to the basis limit and ωB97M-V's solvation. The separate reactants are the cluster alone, and the etchant with its waters, each at 1 mol/L but for water, which is pure. Every method's barrier is along the path whose top is the lowest found by ωB97M-V, though it may start from a minimum beside that path, and every method's highest free energy is on that same path, which needn't be the lowest by the other methods. These calculations missed their check against measurements. ωB97M-V's barriers are 13 kJ/mol (17%) off on average for molecules in water, and order 49 of 53 clearly different pairs rightly, but its differences are about as far off as the measured ones are large. Against films' etch rates it's 27 kJ/mol (30%) off for Si, Ge and their compounds, and 44 (54%) too low for metals' oxides. It orders only 24 of 35 clear pairs of films rightly, and wrongly makes nitride faster than silica in dilute HF, and Ge slower than Si in H₂O₂."], "members": [{"member": "Si(OH)₃–H", "ωB97M-V": 65.9, "PBE0-D3(BJ)": 60.8, "r²SCAN-D4": 43.4, "LC-ωPBE-D3(BJ)": 73.7, "CCSD(T)": 73.6, "ωB97M-V in C-PCM": 61.8}, {"member": "Si(GeH₃)(OH)₂–H", "ωB97M-V": 64.0, "PBE0-D3(BJ)": 60.5, "r²SCAN-D4": 50.0, "LC-ωPBE-D3(BJ)": 72.2, "ωB97M-V in C-PCM": 58.2}, {"member": "Si(GeH₃)₂(OH)–H", "ωB97M-V": 82.4, "PBE0-D3(BJ)": 70.9, "r²SCAN-D4": 53.6, "LC-ωPBE-D3(BJ)": 88.6, "ωB97M-V in C-PCM": 78.1}, {"member": "Si(GeH₃)₃–H", "ωB97M-V": 99.6, "PBE0-D3(BJ)": 100.2, "r²SCAN-D4": 86.5, "LC-ωPBE-D3(BJ)": 106.9, "ωB97M-V in C-PCM": 97.7}], "agreement": {"margin": 4.0, "all methods": {"on_each_member's_sign": {"agree": 4, "disagree": 0}, "on_each_pair's_order": {"agree": 4, "disagree": 0, "too_close_to_tell": 2}}, "PBE0-D3(BJ) against ωB97M-V": {"on_each_member's_sign": {"agree": 4, "disagree": 0}, "on_each_pair's_order": {"agree": 5, "disagree": 0, "too_close_to_tell": 1}, "mean_difference": -4.88, "mean_absolute_difference_as_percent_of_the_mean_size": 6.6, "mean_absolute_difference_in_changes_between_members_as_percent_of_their_mean_size": 30.7}, "r²SCAN-D4 against ωB97M-V": {"on_each_member's_sign": {"agree": 4, "disagree": 0}, "on_each_pair's_order": {"agree": 4, "disagree": 0, "too_close_to_tell": 2}, "mean_difference": -19.6, "mean_absolute_difference_as_percent_of_the_mean_size": 25.1, "mean_absolute_difference_in_changes_between_members_as_percent_of_their_mean_size": 45.1}, "LC-ωPBE-D3(BJ) against ωB97M-V": {"on_each_member's_sign": {"agree": 4, "disagree": 0}, "on_each_pair's_order": {"agree": 5, "disagree": 0, "too_close_to_tell": 1}, "mean_difference": 7.38, "mean_absolute_difference_as_percent_of_the_mean_size": 9.5, "mean_absolute_difference_in_changes_between_members_as_percent_of_their_mean_size": 5.3}, "ωB97M-V in C-PCM against ωB97M-V": {"on_each_member's_sign": {"agree": 4, "disagree": 0}, "on_each_pair's_order": {"agree": 5, "disagree": 0, "too_close_to_tell": 1}, "mean_difference": -4.03, "mean_absolute_difference_as_percent_of_the_mean_size": 5.2, "mean_absolute_difference_in_changes_between_members_as_percent_of_their_mean_size": 9.7}}}]}